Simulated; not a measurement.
{"material": "Pm-3n W(110) on Pnma ScAlO₃(100)", "family": "metals on semiconductors and insulators", "design": {"substrate": "ScAlO3", "film": "W Pm-3n", "fit": 1}, "method": "One abrupt interface between two stoichiometric slabs in vacuum, at 0 K, with the film strained to the substrate. Indices are on the axes of each space group's standard setting. Each crystal was relaxed beforehand in r²SCAN+rVV10 in VASP. The learned potential PET-MAD ranked its faces and endings, and with D3 chose the arrangement, and but for magnetic metals and some other magnets set the film's thinning and inner displacements and each slab's far face, which DFT holds as they are. r²SCAN+rVV10 in our DFT code (PAW, 480 eV, dipole correction) relaxed up to 6 Å on each side of the interface, and the same atoms of each slab alone, for up to three pairs of endings. The values are those of the pair with the highest work of separation less the cost of its two cuts, which is the potential's less what the bare slabs gain in DFT. Band edges are those of the unstrained bulk crystals in HSE06, plus any spin–orbit shift from r²SCAN in VASP, lined up by the atoms' potentials in each slab's middle, and followed to the interface along any field there.", "check_against_measurements": {"summary": "The barriers were compared with published measurements on 249 pairs, whatever face was measured and with a pair's two barriers related by its measured gap, and were 0.45 eV off for electrons and 0.53 for holes (root mean square), with the largest misses on wide gaps. Their differences between two substrates under one metal beat predicting none, though for electrons only narrowly without the gaps of over 5 eV, but those between two metals on one substrate didn't: they were 0.44 eV off against 0.38, though 70% of those measured at 0.2 eV or more had the right sign. The works were compared with those of 62 pairs, mostly from liquid drops on ceramics or glass and then raised by 28% (the median by which the solid metals' calculated surface energies exceed their liquids' measured surface tensions), and were 0.76 J/m² too high on average, most of all on nitrides, SiC and diamond, and their differences were worse than predicting none (1.04 against 0.54 J/m²). The dipole is unchecked. Where two metals' barriers were calculated to differ by 0.65 eV or more, the measured difference was typically a third of that, so a ranking of metals is the calculation's, and may not hold in real contacts. The 25 electron barriers that were calculated at 0.6 eV or less, with 1.5 eV or more for holes, were 0.5 eV too low on average. About a fifth of the library was added after this comparison: most of its magnets, ordered alloys and semimetals, every crystal of over 24 atoms, and those with Pr, Nd or a noble gas. Eleven electron barriers with those metals, seven of them Cr's, were then 0.77 eV off, or 0.43 without Cr on BN, which was 2.2 eV too low. Three more were stopped unfinished.", "properties": {"electron barrier": {"bar": "missed, with an error in a change of substrate of 0.63 eV, against a bar of 0.40 and 1.31 for predicting no change", "least_change_taken_as_resolved": "0.65 eV"}, "hole barrier": {"bar": "missed, with an error in a change of substrate of 0.80 eV, against a bar of 0.40 and 1.71 for predicting no change", "least_change_taken_as_resolved": "0.8 eV"}}, "failed": {"a barrier's change between two metals on one substrate": "an error of 0.44 eV, against a bar of 0.40 and 0.38 for predicting no change", "work of separation": "an error in a change of 1.04 J/m², against a bar of 0.45 and 0.54 for predicting no change"}}, "known_limit": "Against measurements of liquid metals on crystals with a gap, this method's works of separation did worse than predicting no change. They are those of ideal, clean faces, and can be many times the measured ones, above all on diamond, SiC and nitrides.", "warnings": ["Nothing tests how far the two crystals would react in time, or whether this interface could be grown. Other faces, endings or oxygen contents can give very different values."], "substrate": {"formula": "ScAlO3", "space_group": "Pnma", "lattice_lengths_A": [5.224, 7.183, 4.926], "face": "(100)", "cells_in_the_ending": 1, "outer_planes_before_relaxing": "O₂, ScO at 0.7 Å, Al₂O at 1.1 Å, Sc at 1.4 Å", "on_the_relaxed_bare_face": "each element's outermost atom lies at a depth of 0.0 Å for O, 0.6 Å for Sc and 0.9 Å for Al", "hse06_gap_eV": 6.54, "r2scan_rvv10_gap_without_spin_orbit_coupling_eV": 5.15, "spin_orbit_coupling_included": false, "bare_ionisation_energy_eV": 7.93, "bare_electron_affinity_eV": 1.39}, "film": {"formula": "W", "space_group": "Pm-3n", "lattice_lengths_A": [5.037, 5.037, 5.037], "face": "(110)", "cells_in_the_ending": 1, "outer_planes_before_relaxing": "W₂, W₂ at 0.9 Å, W₂ at 1.8 Å, W₂ at 2.7 Å", "note": "The lattice lengths are the unstrained crystal's, and the bare levels the strained film's.", "bare_work_function_eV": 4.78}, "fit": "1 cell of W(110) on 1 of ScAlO₃(100), with [001] along [001], in 35.4 Å² and 102 atoms; the film is strained by +0.8% and −2.2% in the plane and +0.5% along its normal", "values": {"electron_barrier_eV": 2.12, "hole_barrier_eV": 4.42, "work_of_separation_J_per_m2": 2.63, "shortest_distance_across_A": 1.95, "interface_dipole_eV": 1.27}, "standard_errors": {}, "definitions": {"electron_barrier_eV": "The substrate's conduction edge less the Fermi level.", "hole_barrier_eV": "The Fermi level less the substrate's valence edge.", "work_of_separation_J_per_m2": "The energy to part the interface into two relaxed slabs, with the film still strained.", "shortest_distance_across_A": "The shortest distance between an atom of the substrate and one of the film.", "interface_dipole_eV": "How far joining raises the film's levels against the substrate's, from where a common vacuum level puts them."}, "search": ["the learned potential PET-MAD, with D3's dispersion, relaxed 32 placings of 2 pairs of endings, and has a work of separation of 2.81 J/m² for this one", "ScAlO₃ ends, before relaxing and in one cell of its face, in O₂, ScO at 0.7 Å, Al₂O at 1.1 Å, Sc at 1.4 Å", "W ends, before relaxing and in one cell of its face, in W₂, W₂ at 0.9 Å, W₂ at 1.8 Å, W₂ at 2.7 Å"], "other_endings": ["in the same DFT with W ending in W, W₂ at 0.9 Å, W₂ at 1.8 Å, W₂ at 2.7 Å (the cut goes through a plane of W₂, and leaves it partly filled, with W), which ranks 0.88 J/m² behind: electron barrier 1.90 eV, hole barrier 4.63 eV, dipole +0.86 eV and work of separation 1.96 J/m², with a bare work function of 4.15 eV for W and W–O nearest across (its joined cell's furthest atom, of W, moved 0.38 Å)"], "bonding": "shortest distance across 1.95 Å (W–O, the film's atom first); contacts within 1.17 times their covalent radii and 0.7 Å of both atoms' shortest: W–O 8.5 per nm² at 1.95–2.12 Å, W–Sc 5.7 per nm² at 3.26–3.70 Å", "structure": {"cell_A": [[4.926, 0.0, 0.0], [0.0, 7.183, 0.0], [0.0, 0.0, 46.08]], "symbols": "O O Sc O Al Al O Sc O O O O Sc O Al Al O Sc O O O O Sc O Al Al O Sc O O O O Sc O Al Al O Sc O O O O Sc O Al Al O Sc O O O O Sc O Al Al O Sc O O O O Sc O Al Al O Sc O O W W W W W W W W W W W W W W W W W W W W W W W W W W W W W W W W", "substrate_atoms": 70, "positions_from_the_learned_potential_A": [[3.26, 3.43, 7.06], [3.26, 0.16, 7.06], [2.61, 5.39, 7.66], [0.54, 1.8, 7.59], [4.82, 0.12, 8.01], [4.82, 3.47, 8.01], [4.58, 5.39, 7.98], [2.49, 1.8, 8.06], [1.48, 4.02, 8.89], [1.48, 6.75, 8.9], [4.0, 3.17, 9.58], [4.0, 0.42, 9.58], [0.15, 5.39, 10.15], [1.85, 1.8, 10.24], [2.45, 0.03, 10.5], [2.45, 3.56, 10.5], [3.04, 5.39, 10.67], [4.83, 1.8, 10.91], [0.96, 4.04, 11.54], [0.96, 6.74, 11.54], [3.4, 3.16, 12.11], [3.4, 0.43, 12.11], [2.36, 5.39, 12.76], [0.59, 1.8, 12.9], [0.0, 0.0, 13.12], [0.0, 3.59, 13.12], [4.34, 5.39, 13.35], [2.57, 1.8, 13.49], [1.52, 4.03, 14.14], [1.52, 6.75, 14.14], [3.98, 3.16, 14.72], [3.98, 0.43, 14.72], [0.1, 5.39, 15.37], [1.88, 1.8, 15.51], [2.46, 0.0, 15.74], [2.46, 3.59, 15.74], [3.05, 5.39, 15.96], [4.82, 1.8, 16.1], [0.94, 4.03, 16.75], [0.94, 6.75, 16.75], [3.4, 3.16, 17.33], [3.4, 0.43, 17.33], [2.36, 5.39, 17.98], [0.59, 1.8, 18.12], [0.0, 0.0, 18.35], [0.0, 3.59, 18.35], [4.34, 5.39, 18.57], [2.57, 1.8, 18.71], [1.52, 4.03, 19.37], [1.52, 6.75, 19.37], [3.99, 3.16, 19.98], [3.96, 0.43, 19.94], [0.11, 5.39, 20.54], [1.89, 1.81, 20.78], [2.45, 7.18, 20.97], [2.47, 3.6, 20.95], [3.07, 5.39, 21.23], [4.82, 1.75, 21.3], [0.96, 4.07, 21.98], [0.87, 6.77, 21.9], [3.41, 3.22, 22.68], [3.42, 0.45, 22.57], [2.42, 5.32, 23.22], [0.47, 1.82, 23.39], [0.0, 7.18, 23.52], [0.07, 3.62, 23.5], [4.4, 5.36, 23.96], [2.45, 1.79, 23.99], [1.6, 3.79, 24.5], [1.65, 6.96, 24.21], [3.01, 2.59, 39.02], [0.54, 2.59, 39.02], [4.24, 7.01, 38.33], [1.77, 5.35, 38.34], [1.77, 0.75, 37.54], [4.23, 4.44, 37.54], [4.23, 1.66, 36.55], [1.77, 3.53, 36.55], [3.0, 6.19, 35.67], [0.54, 6.18, 35.68], [4.23, 3.5, 34.8], [1.77, 1.69, 34.8], [1.77, 4.39, 33.9], [4.23, 0.8, 33.9], [4.23, 5.29, 33.0], [1.77, 7.08, 33.0], [3.0, 2.6, 32.11], [0.53, 2.59, 32.11], [4.23, 7.08, 31.21], [1.77, 5.29, 31.22], [1.77, 0.81, 30.32], [4.23, 4.38, 30.32], [4.23, 1.68, 29.4], [1.77, 3.52, 29.4], [3.0, 6.16, 28.6], [0.54, 6.16, 28.57], [4.23, 3.56, 27.62], [1.78, 1.66, 27.65], [1.75, 4.15, 26.5], [4.22, 0.97, 26.65], [4.19, 5.62, 26.07], [1.79, 6.78, 26.14]], "relaxed_positions_A": [[3.26, 3.43, 7.06], [3.26, 0.16, 7.06], [2.61, 5.39, 7.66], [0.54, 1.8, 7.59], [4.82, 0.12, 8.01], [4.82, 3.47, 8.01], [4.58, 5.39, 7.98], [2.49, 1.8, 8.06], [1.48, 4.02, 8.89], [1.48, 6.75, 8.9], [4.0, 3.17, 9.58], [4.0, 0.42, 9.58], [0.15, 5.39, 10.15], [1.85, 1.8, 10.24], [2.45, 0.03, 10.5], [2.45, 3.56, 10.5], [3.04, 5.39, 10.67], [4.83, 1.8, 10.91], [0.96, 4.04, 11.54], [0.96, 6.74, 11.54], [3.4, 3.16, 12.11], [3.4, 0.43, 12.11], [2.36, 5.39, 12.76], [0.59, 1.8, 12.9], [0.0, 0.0, 13.12], [0.0, 3.59, 13.12], [4.34, 5.39, 13.35], [2.57, 1.8, 13.49], [1.52, 4.03, 14.14], [1.52, 6.75, 14.14], [3.98, 3.16, 14.72], [3.98, 0.43, 14.72], [0.1, 5.39, 15.37], [1.88, 1.8, 15.51], [2.46, 0.0, 15.74], [2.46, 3.59, 15.74], [3.05, 5.39, 15.96], [4.82, 1.8, 16.1], [0.94, 4.03, 16.75], [0.94, 6.75, 16.75], [3.4, 3.16, 17.33], [3.4, 0.43, 17.33], [2.36, 5.39, 17.98], [0.59, 1.8, 18.12], [0.0, 0.0, 18.35], [0.0, 3.59, 18.35], [4.34, 5.39, 18.57], [2.57, 1.8, 18.71], [1.52, 4.03, 19.37], [1.52, 6.75, 19.37], [3.99, 3.16, 19.97], [3.95, 0.44, 19.92], [0.11, 5.4, 20.56], [1.89, 1.82, 20.75], [2.45, 7.18, 20.99], [2.48, 3.6, 20.97], [3.07, 5.39, 21.24], [4.82, 1.74, 21.31], [0.96, 4.07, 21.97], [0.85, 6.8, 21.87], [3.41, 3.21, 22.66], [3.42, 0.48, 22.56], [2.42, 5.27, 23.28], [0.5, 1.82, 23.35], [0.0, 7.19, 23.52], [0.09, 3.6, 23.48], [4.42, 5.34, 23.93], [2.47, 1.79, 24.06], [1.59, 3.77, 24.52], [1.66, 6.95, 24.19], [2.99, 2.56, 39.05], [0.52, 2.56, 39.05], [4.22, 6.97, 38.36], [1.75, 5.32, 38.36], [1.75, 0.71, 37.57], [4.21, 4.4, 37.57], [4.21, 1.62, 36.58], [1.75, 3.49, 36.58], [2.98, 6.15, 35.7], [0.52, 6.15, 35.7], [4.21, 3.46, 34.83], [1.75, 1.65, 34.83], [1.75, 4.35, 33.93], [4.21, 0.76, 33.93], [4.21, 5.25, 33.03], [1.75, 7.05, 33.03], [2.98, 2.56, 32.13], [0.51, 2.56, 32.14], [4.21, 7.05, 31.24], [1.75, 5.25, 31.24], [1.75, 0.77, 30.35], [4.21, 4.34, 30.35], [4.21, 1.66, 29.42], [1.74, 3.49, 29.4], [2.97, 6.12, 28.6], [0.52, 6.12, 28.59], [4.2, 3.5, 27.64], [1.74, 1.64, 27.68], [1.75, 4.19, 26.53], [4.19, 0.85, 26.67], [4.22, 5.54, 26.03], [1.77, 6.81, 26.13]], "largest_force_eV_per_A": 0.027}, "run_times": ["structure search with the learned potential PET-MAD and D3 (102 atoms): 182 s on 16 vCPUs (Intel Xeon).", "r²SCAN+rVV10 potentials and edges of a bulk crystal in our DFT code (20 atoms): 5 s on 16 vCPUs (AMD EPYC).", "HSE06 band edges of a bulk crystal in our DFT code (20 atoms): 11 s on 16 vCPUs (AMD EPYC).", "r²SCAN+rVV10 relaxation of a slab in our DFT code, 5 runs (32 to 102 atoms): 81 to 353 s each on 16 vCPUs (Intel Xeon).", "r²SCAN+rVV10 single point of a slab in our DFT code, 5 runs (32 to 102 atoms): 91 to 525 s each on 16 vCPUs (Intel Xeon)."]}